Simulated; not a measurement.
{"series": "Ordered monolayers: R = butyl; bare Cu₂O(111); 3.23 molecules per nm²", "what_changes": "the head", "about": "These values are gathered from the members' own records, and the series may have further members that aren't given here. A pair of members is compared in the methods that have both. The methods disagree on it if two put it in opposite orders, each by more than any stated margin, and it's otherwise too close to tell if one is within that margin. Signs are counted likewise. A percentage is null where the mean size is within the margin. Agreement between methods doesn't show that they're right.", "quantities": [{"quantity": "the energy of the equation, per molecule, in eV", "methods_and_checks": ["Plane-wave PAW DFT in VASP 6.6.1, at 0 K with no vibrations. rev-vdW-DF2 relaxed the structures, and r²SCAN+rVV10, optB88-vdW and BEEF-vdW are single points on those. These calculations missed our marks against measured monolayers, as their changes of work function are off by 69 to 87%, mostly too negative, and their energies are unchecked. A second, harder search of 55 random layers found a packing over 0.1 eV lower for 3 of them, by up to 0.3 eV (16%). It moved their changes of work function, which depend strongly on the packing, by about 0.14 eV (12%) on average, and by up to 1.6 eV."], "members": [{"member": "R–COOH → RCOO* + H*", "note": "One of the face's Cu has moved by 1.3 Å under the layer, and the values include that change of the face.", "rev-vdW-DF2": -1.77, "r²SCAN+rVV10": -1.9, "optB88-vdW": -1.97, "BEEF-vdW": -1.49}, {"member": "R–NH₂ → RNH₂*", "note": "One of the face's Cu has moved by 1.4 Å under the layer, and the values include that change of the face.", "rev-vdW-DF2": -1.89, "r²SCAN+rVV10": -2.01, "optB88-vdW": -2.06, "BEEF-vdW": -1.58}, {"member": "R–OH → RO* + H*", "note": "Protons moved as it relaxed. In each cell the molecules have given none to the face, where by the equation they give 1. The values are of the relaxed structure. One of the face's Cu has moved by 1.3 Å under the layer, and the values include that change of the face.", "rev-vdW-DF2": -1.43, "r²SCAN+rVV10": -1.56, "optB88-vdW": -1.61, "BEEF-vdW": -1.14}, {"member": "R–PO(OH)₂ → RPO₃H* + H*", "note": "One of the face's Cu has moved by 1.6 Å under the layer, and the values include that change of the face.", "rev-vdW-DF2": -2.4, "r²SCAN+rVV10": -2.59, "optB88-vdW": -2.65, "BEEF-vdW": -2.13}, {"member": "R–SH → RS* + H*", "note": "One of the face's Cu has moved by 1.4 Å under the layer, and the values include that change of the face.", "rev-vdW-DF2": -1.94, "r²SCAN+rVV10": -2.15, "optB88-vdW": -2.09, "BEEF-vdW": -1.7}, {"member": "R–SO₃H → RSO₃* + H*", "note": "One of the face's Cu has moved by 1.5 Å under the layer, and the values include that change of the face.", "rev-vdW-DF2": -2.29, "r²SCAN+rVV10": -2.51, "optB88-vdW": -2.56, "BEEF-vdW": -2.08}], "agreement": {"margin": 0.1, "all methods": {"on_each_member's_sign": {"agree": 6, "disagree": 0}, "on_each_pair's_order": {"agree": 12, "disagree": 0, "too_close_to_tell": 3}}, "r²SCAN+rVV10 against rev-vdW-DF2": {"on_each_member's_sign": {"agree": 6, "disagree": 0}, "on_each_pair's_order": {"agree": 13, "disagree": 0, "too_close_to_tell": 2}, "mean_difference": -0.167, "mean_absolute_difference_as_percent_of_the_mean_size": 8.5, "mean_absolute_difference_in_changes_between_members_as_percent_of_their_mean_size": 12.4}, "optB88-vdW against rev-vdW-DF2": {"on_each_member's_sign": {"agree": 6, "disagree": 0}, "on_each_pair's_order": {"agree": 12, "disagree": 0, "too_close_to_tell": 3}, "mean_difference": -0.203, "mean_absolute_difference_as_percent_of_the_mean_size": 10.4, "mean_absolute_difference_in_changes_between_members_as_percent_of_their_mean_size": 13.3}, "BEEF-vdW against rev-vdW-DF2": {"on_each_member's_sign": {"agree": 6, "disagree": 0}, "on_each_pair's_order": {"agree": 12, "disagree": 0, "too_close_to_tell": 3}, "mean_difference": 0.267, "mean_absolute_difference_as_percent_of_the_mean_size": 13.7, "mean_absolute_difference_in_changes_between_members_as_percent_of_their_mean_size": 10.2}}}, {"quantity": "the change of work function, in eV", "methods_and_checks": ["Plane-wave PAW DFT in VASP 6.6.1, at 0 K with no vibrations. rev-vdW-DF2 relaxed the structures, and r²SCAN+rVV10, optB88-vdW and BEEF-vdW are single points on those. These calculations missed our marks against measured monolayers, as their changes of work function are off by 69 to 87%, mostly too negative, and their energies are unchecked. A second, harder search of 55 random layers found a packing over 0.1 eV lower for 3 of them, by up to 0.3 eV (16%). It moved their changes of work function, which depend strongly on the packing, by about 0.14 eV (12%) on average, and by up to 1.6 eV."], "members": [{"member": "R–COOH → RCOO* + H*", "note": "One of the face's Cu has moved by 1.3 Å under the layer, and the values include that change of the face.", "rev-vdW-DF2": -0.63, "r²SCAN+rVV10": -0.65, "optB88-vdW": -0.63, "BEEF-vdW": -0.51}, {"member": "R–NH₂ → RNH₂*", "note": "One of the face's Cu has moved by 1.4 Å under the layer, and the values include that change of the face.", "rev-vdW-DF2": -2.35, "r²SCAN+rVV10": -2.39, "optB88-vdW": -2.36, "BEEF-vdW": -2.3}, {"member": "R–OH → RO* + H*", "note": "Protons moved as it relaxed. In each cell the molecules have given none to the face, where by the equation they give 1. The values are of the relaxed structure. One of the face's Cu has moved by 1.3 Å under the layer, and the values include that change of the face.", "rev-vdW-DF2": -1.77, "r²SCAN+rVV10": -1.81, "optB88-vdW": -1.77, "BEEF-vdW": -1.72}, {"member": "R–PO(OH)₂ → RPO₃H* + H*", "note": "One of the face's Cu has moved by 1.6 Å under the layer, and the values include that change of the face.", "rev-vdW-DF2": -0.78, "r²SCAN+rVV10": -0.77, "optB88-vdW": -0.77, "BEEF-vdW": -0.65}, {"member": "R–SH → RS* + H*", "note": "One of the face's Cu has moved by 1.4 Å under the layer, and the values include that change of the face.", "rev-vdW-DF2": -1.23, "r²SCAN+rVV10": -1.21, "optB88-vdW": -1.23, "BEEF-vdW": -1.12}, {"member": "R–SO₃H → RSO₃* + H*", "note": "One of the face's Cu has moved by 1.5 Å under the layer, and the values include that change of the face.", "rev-vdW-DF2": -0.74, "r²SCAN+rVV10": -0.73, "optB88-vdW": -0.73, "BEEF-vdW": -0.59}], "agreement": {"margin": 0.3, "all methods": {"on_each_member's_sign": {"agree": 6, "disagree": 0}, "on_each_pair's_order": {"agree": 12, "disagree": 0, "too_close_to_tell": 3}}, "r²SCAN+rVV10 against rev-vdW-DF2": {"on_each_member's_sign": {"agree": 6, "disagree": 0}, "on_each_pair's_order": {"agree": 12, "disagree": 0, "too_close_to_tell": 3}, "mean_difference": -0.01, "mean_absolute_difference_as_percent_of_the_mean_size": 1.9, "mean_absolute_difference_in_changes_between_members_as_percent_of_their_mean_size": 4.0}, "optB88-vdW against rev-vdW-DF2": {"on_each_member's_sign": {"agree": 6, "disagree": 0}, "on_each_pair's_order": {"agree": 12, "disagree": 0, "too_close_to_tell": 3}, "mean_difference": 0.00167, "mean_absolute_difference_as_percent_of_the_mean_size": 0.4, "mean_absolute_difference_in_changes_between_members_as_percent_of_their_mean_size": 1.1}, "BEEF-vdW against rev-vdW-DF2": {"on_each_member's_sign": {"agree": 6, "disagree": 0}, "on_each_pair's_order": {"agree": 12, "disagree": 0, "too_close_to_tell": 3}, "mean_difference": 0.102, "mean_absolute_difference_as_percent_of_the_mean_size": 8.1, "mean_absolute_difference_in_changes_between_members_as_percent_of_their_mean_size": 6.2}}}]}